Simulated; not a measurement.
{"material": "Pm-3m RuAl(110) on P2₁ Te₂O₅(001)", "family": "metals on semiconductors and insulators", "design": {"substrate": "Te2O5", "film": "RuAl", "fit": 1}, "method": "One abrupt interface between two stoichiometric slabs in vacuum, at 0 K, with the film strained to the substrate. Indices are on the axes of each space group's standard setting. Each crystal was relaxed beforehand in r²SCAN+rVV10 in VASP. The learned potential PET-MAD ranked its faces and endings, and with D3 chose the arrangement, and but for magnetic metals and some other magnets set the film's thinning and inner displacements and each slab's far face, which DFT holds as they are. r²SCAN+rVV10 in our DFT code (PAW, 480 eV, dipole correction) relaxed up to 6 Å on each side of the interface, and the same atoms of each slab alone, for up to three pairs of endings. The values are those of the pair with the highest work of separation less the cost of its two cuts, which is the potential's less what the bare slabs gain in DFT. Band edges are those of the unstrained bulk crystals in HSE06, plus any spin–orbit shift from r²SCAN in VASP, lined up by the atoms' potentials in each slab's middle, and followed to the interface along any field there.", "check_against_measurements": {"summary": "The barriers were compared with published measurements on 249 pairs, whatever face was measured and with a pair's two barriers related by its measured gap, and were 0.45 eV off for electrons and 0.53 for holes (root mean square), with the largest misses on wide gaps. Their differences between two substrates under one metal beat predicting none, though for electrons only narrowly without the gaps of over 5 eV, but those between two metals on one substrate didn't: they were 0.44 eV off against 0.38, though 70% of those measured at 0.2 eV or more had the right sign. The works were compared with those of 62 pairs, mostly from liquid drops on ceramics or glass and then raised by 28% (the median by which the solid metals' calculated surface energies exceed their liquids' measured surface tensions), and were 0.76 J/m² too high on average, most of all on nitrides, SiC and diamond, and their differences were worse than predicting none (1.04 against 0.54 J/m²). The dipole is unchecked. Where two metals' barriers were calculated to differ by 0.65 eV or more, the measured difference was typically a third of that, so a ranking of metals is the calculation's, and may not hold in real contacts. The 25 electron barriers that were calculated at 0.6 eV or less, with 1.5 eV or more for holes, were 0.5 eV too low on average. About a fifth of the library was added after this comparison: most of its magnets, ordered alloys and semimetals, every crystal of over 24 atoms, and those with Pr, Nd or a noble gas. Eleven electron barriers with those metals, seven of them Cr's, were then 0.77 eV off, or 0.43 without Cr on BN, which was 2.2 eV too low. Three more were stopped unfinished.", "properties": {"electron barrier": {"bar": "missed, with an error in a change of substrate of 0.63 eV, against a bar of 0.40 and 1.31 for predicting no change", "least_change_taken_as_resolved": "0.65 eV"}, "hole barrier": {"bar": "missed, with an error in a change of substrate of 0.80 eV, against a bar of 0.40 and 1.71 for predicting no change", "least_change_taken_as_resolved": "0.8 eV"}}, "failed": {"a barrier's change between two metals on one substrate": "an error of 0.44 eV, against a bar of 0.40 and 0.38 for predicting no change", "work of separation": "an error in a change of 1.04 J/m², against a bar of 0.45 and 0.54 for predicting no change"}}, "known_limit": "Against measurements of liquid metals on crystals with a gap, this method's works of separation did worse than predicting no change. They are those of ideal, clean faces, and can be many times the measured ones, above all on diamond, SiC and nitrides.", "warnings": ["Nothing tests how far the two crystals would react in time, or whether this interface could be grown. Other faces, endings or oxygen contents can give very different values."], "caution": "Some of these results are doubtful; see the notes after them.", "substrate": {"formula": "Te2O5", "space_group": "P2_1", "lattice_lengths_A": [5.371, 4.681, 7.903], "face": "(001)", "cells_in_the_ending": 1, "outer_planes_before_relaxing": "O, Te at 0.8 Å, O₂ at 2.1 Å, O₂ at 3.0 Å (the cut goes through a plane of O₂, and leaves it partly filled, with O)", "on_the_relaxed_bare_face": "each element's outermost atom lies at a depth of 0.0 Å for O and 0.8 Å for Te", "hse06_gap_eV": 3.33, "r2scan_rvv10_gap_without_spin_orbit_coupling_eV": 2.56, "spin_orbit_coupling_included": true, "bare_ionisation_energy_eV": 8.29, "bare_electron_affinity_eV": 4.95}, "film": {"formula": "RuAl", "space_group": "Pm-3m", "lattice_lengths_A": [2.979, 2.979, 2.979], "face": "(110)", "cells_in_the_ending": 1, "outer_planes_before_relaxing": "RuAl, RuAl at 2.1 Å", "on_the_relaxed_bare_face": "each element's outermost atom lies at a depth of 0.0 Å for Ru and 0.0 Å for Al", "note": "The lattice lengths are the unstrained crystal's, and the bare levels the strained film's.", "bare_work_function_eV": 4.82}, "fit": "6 cells of RuAl(110) on 3 of Te₂O₅(001), with [1-11] along [100], in 75.4 Å² and 198 atoms; the film is strained by +4.1% and −3.8% in the plane and +0.3% along its normal", "values": {"electron_barrier_eV": 0.61, "hole_barrier_eV": 2.73, "work_of_separation_J_per_m2": 1.9, "shortest_distance_across_A": 1.82, "interface_dipole_eV": -0.74}, "standard_errors": {}, "definitions": {"electron_barrier_eV": "The substrate's conduction edge less the Fermi level.", "hole_barrier_eV": "The Fermi level less the substrate's valence edge.", "work_of_separation_J_per_m2": "The energy to part the interface into two relaxed slabs, with the film still strained.", "shortest_distance_across_A": "The shortest distance between an atom of the substrate and one of the film.", "interface_dipole_eV": "How far joining raises the film's levels against the substrate's, from where a common vacuum level puts them."}, "search": ["the learned potential PET-MAD, with D3's dispersion, relaxed 32 placings, and has a work of separation of 2.17 J/m² for this one", "Te₂O₅ ends, before relaxing and in one cell of its face, in O, Te at 0.8 Å, O₂ at 2.1 Å, O₂ at 3.0 Å (the cut goes through a plane of O₂, and leaves it partly filled, with O)", "RuAl ends, before relaxing and in one cell of its face, in RuAl, RuAl at 2.1 Å"], "other_endings": [], "bonding": "shortest distance across 1.82 Å (Al–O, the film's atom first); contacts within 1.17 times their covalent radii and 0.7 Å of both atoms' shortest: Al–O 6.6 per nm² at 1.82–1.85 Å, Ru–O 8.0 per nm² at 2.18–2.41 Å, Ru–Te 5.3 per nm² at 2.54–2.62 Å, Al–Te 1.3 per nm² at 2.94 Å", "structure": {"cell_A": [[0.0, 5.371, 0.0], [-14.042, 0.0, 0.0], [0.0, 0.0, 48.0]], "symbols": "O Te O O O O Te Te O O O O Te O O Te O O O O Te Te O O O O Te O O Te O O O O Te Te O O O O Te O O Te O O O O Te Te O O O O Te O O Te O O O O Te Te O O O O Te O O Te O O O O Te Te O O O O Te O O Te O O O O Te Te O O O O Te O O Te O O O O Te Te O O O O Te O O Te O O O O Te Te O O O O Te O Ru Al Ru Al Ru Al Ru Al Ru Al Ru Al Ru Al Ru Al Ru Al Ru Al Ru Al Ru Al Ru Al Ru Al Ru Al Ru Al Ru Al Ru Al Ru Al Ru Al Ru Al Ru Al Ru Al Ru Al Ru Al Ru Al Ru Al Ru Al Ru Al Ru Al Ru Al Ru Al Ru Al Ru Al Ru Al Ru Al", "substrate_atoms": 126, "positions_from_the_learned_potential_A": [[-7.6, 0.84, 6.6], [-9.09, 1.3, 7.49], [-8.41, 2.68, 8.72], [-8.94, 5.3, 8.87], [-6.36, 1.24, 9.69], [-6.29, 3.91, 9.73], [-7.53, 2.62, 10.4], [-5.21, 5.28, 10.55], [-8.63, 3.98, 11.22], [-8.69, 1.3, 11.25], [-6.57, 2.54, 12.06], [-6.04, 5.24, 12.24], [-7.01, 1.25, 13.42], [-5.37, 1.57, 14.26], [-7.71, 2.97, 14.36], [-9.35, 3.29, 15.19], [-8.38, 4.67, 16.37], [-8.92, 2.01, 16.55], [-6.3, 3.3, 17.35], [-6.31, 0.62, 17.39], [-7.53, 4.66, 18.02], [-5.19, 1.94, 18.22], [-8.65, 0.62, 18.85], [-8.64, 3.31, 18.89], [-6.58, 4.59, 19.69], [-6.04, 1.94, 19.87], [-7.01, 3.32, 21.05], [-5.37, 3.63, 21.88], [-7.71, 5.04, 21.98], [-9.35, 5.35, 22.82], [-8.32, 1.37, 24.0], [-9.01, 4.07, 24.21], [-6.5, 5.11, 25.09], [-6.11, 2.4, 25.08], [-7.56, 1.28, 25.71], [-5.2, 3.9, 25.85], [-8.37, 2.86, 26.48], [-8.93, 0.17, 26.51], [-6.65, 1.18, 27.42], [-5.87, 3.79, 27.64], [-7.06, 5.04, 28.61], [-4.87, 2.2, 29.85], [-2.92, 0.84, 6.6], [-4.41, 1.3, 7.49], [-3.73, 2.68, 8.72], [-4.26, 5.3, 8.87], [-1.68, 1.24, 9.69], [-1.61, 3.91, 9.73], [-2.85, 2.62, 10.4], [-0.53, 5.28, 10.55], [-3.95, 3.98, 11.22], [-4.0, 1.3, 11.25], [-1.89, 2.54, 12.06], [-1.36, 5.24, 12.24], [-2.33, 1.25, 13.42], [-0.69, 1.57, 14.26], [-3.03, 2.97, 14.36], [-4.67, 3.29, 15.19], [-3.7, 4.67, 16.37], [-4.24, 2.01, 16.55], [-1.62, 3.3, 17.35], [-1.63, 0.62, 17.39], [-2.85, 4.66, 18.02], [-0.5, 1.94, 18.22], [-3.97, 0.62, 18.85], [-3.96, 3.31, 18.89], [-1.9, 4.59, 19.69], [-1.36, 1.94, 19.87], [-2.33, 3.32, 21.05], [-0.69, 3.63, 21.88], [-3.03, 5.04, 21.98], [-4.67, 5.35, 22.82], [-3.69, 1.35, 24.05], [-4.25, 4.06, 24.19], [-1.87, 5.07, 25.1], [-1.43, 2.37, 25.15], [-2.88, 1.25, 25.73], [-0.51, 3.91, 25.85], [-3.79, 2.77, 26.5], [-4.14, 0.02, 26.6], [-2.09, 1.13, 27.52], [-1.32, 3.75, 27.64], [-2.54, 4.93, 28.58], [-0.94, 0.4, 29.66], [-12.28, 0.84, 6.6], [-13.77, 1.3, 7.49], [-13.09, 2.68, 8.72], [-13.62, 5.3, 8.87], [-11.04, 1.24, 9.69], [-10.97, 3.91, 9.73], [-12.21, 2.62, 10.4], [-9.89, 5.28, 10.55], [-13.31, 3.98, 11.22], [-13.37, 1.3, 11.25], [-11.25, 2.54, 12.06], [-10.72, 5.24, 12.24], [-11.69, 1.25, 13.42], [-10.05, 1.57, 14.26], [-12.39, 2.97, 14.36], [-14.03, 3.29, 15.19], [-13.06, 4.67, 16.37], [-13.6, 2.01, 16.55], [-10.98, 3.3, 17.35], [-10.99, 0.62, 17.39], [-12.21, 4.66, 18.02], [-9.87, 1.94, 18.22], [-13.33, 0.62, 18.85], [-13.32, 3.31, 18.89], [-11.26, 4.59, 19.69], [-10.72, 1.94, 19.87], [-11.69, 3.32, 21.05], [-10.05, 3.63, 21.88], [-12.39, 5.04, 21.98], [-14.03, 5.35, 22.82], [-13.02, 1.31, 24.11], [-13.65, 4.03, 24.17], [-11.29, 5.01, 25.2], [-10.77, 2.33, 25.26], [-12.24, 1.22, 25.83], [-9.87, 3.92, 25.93], [-13.16, 2.8, 26.55], [-13.69, 0.11, 26.56], [-11.53, 1.01, 27.65], [-10.49, 3.77, 27.73], [-12.06, 4.7, 28.69], [-9.41, 0.61, 29.95], [-2.45, 0.5, 41.4], [-4.79, 4.98, 41.38], [-3.62, 4.09, 39.3], [-3.62, 1.4, 39.32], [-2.45, 0.51, 37.22], [-4.79, 4.98, 37.21], [-3.62, 4.09, 35.1], [-3.62, 1.4, 35.12], [-2.47, 0.5, 32.99], [-4.79, 4.98, 32.96], [-3.62, 4.09, 30.77], [-3.67, 1.41, 30.95], [-4.79, 2.29, 41.4], [-7.13, 1.4, 41.38], [-5.96, 0.5, 39.3], [-5.96, 3.19, 39.32], [-4.79, 2.3, 37.22], [-7.13, 1.4, 37.21], [-5.96, 0.51, 35.1], [-5.96, 3.2, 35.13], [-4.8, 2.3, 33.04], [-7.13, 1.39, 32.99], [-6.03, 0.44, 30.81], [-6.01, 3.15, 30.91], [-9.47, 0.5, 41.4], [-11.82, 4.98, 41.38], [-10.64, 4.09, 39.3], [-10.64, 1.4, 39.32], [-9.47, 0.51, 37.22], [-11.81, 4.98, 37.21], [-10.64, 4.09, 35.11], [-10.65, 1.42, 35.14], [-9.5, 0.52, 33.08], [-11.82, 5.0, 32.96], [-10.71, 4.12, 30.84], [-10.73, 1.51, 30.82], [-7.13, 4.08, 41.4], [-9.48, 3.19, 41.38], [-8.3, 2.3, 39.3], [-8.3, 4.98, 39.32], [-7.13, 4.09, 37.22], [-9.47, 3.19, 37.21], [-8.3, 2.29, 35.12], [-8.29, 4.97, 35.12], [-7.12, 4.08, 33.02], [-9.47, 3.21, 33.04], [-8.35, 2.32, 30.99], [-8.36, 4.96, 31.08], [-11.82, 2.29, 41.4], [-0.11, 1.4, 41.38], [-12.98, 0.5, 39.3], [-12.98, 3.19, 39.32], [-11.81, 2.3, 37.22], [-0.11, 1.4, 37.21], [-12.98, 0.49, 35.11], [-12.97, 3.17, 35.13], [-11.79, 2.28, 33.0], [-0.12, 1.4, 33.05], [-13.05, 0.58, 30.81], [-12.99, 3.17, 31.05], [-0.11, 4.08, 41.4], [-2.45, 3.19, 41.38], [-1.28, 2.3, 39.3], [-1.28, 4.98, 39.32], [-0.11, 4.09, 37.22], [-2.45, 3.19, 37.21], [-1.29, 2.3, 35.12], [-1.3, 5.0, 35.13], [-0.1, 4.08, 33.07], [-2.46, 3.17, 32.98], [-1.22, 2.17, 30.9], [-1.3, 4.74, 31.11]], "relaxed_positions_A": [[-7.6, 0.84, 6.6], [-9.09, 1.3, 7.49], [-8.41, 2.68, 8.72], [-8.94, 5.3, 8.87], [-6.36, 1.24, 9.69], [-6.29, 3.91, 9.73], [-7.53, 2.62, 10.4], [-5.21, 5.28, 10.55], [-8.63, 3.98, 11.22], [-8.69, 1.3, 11.25], [-6.57, 2.54, 12.06], [-6.04, 5.24, 12.24], [-7.01, 1.25, 13.42], [-5.37, 1.57, 14.26], [-7.71, 2.97, 14.36], [-9.35, 3.29, 15.19], [-8.38, 4.67, 16.37], [-8.92, 2.01, 16.55], [-6.3, 3.3, 17.35], [-6.31, 0.62, 17.39], [-7.53, 4.66, 18.02], [-5.19, 1.94, 18.22], [-8.65, 0.62, 18.85], [-8.64, 3.31, 18.89], [-6.58, 4.59, 19.69], [-6.04, 1.94, 19.87], [-7.01, 3.32, 21.05], [-5.37, 3.63, 21.88], [-7.71, 5.04, 21.98], [-9.35, 5.35, 22.82], [-8.3, 1.35, 23.96], [-9.01, 4.06, 24.18], [-6.47, 5.12, 25.03], [-6.12, 2.41, 25.04], [-7.55, 1.27, 25.67], [-5.2, 3.89, 25.82], [-8.38, 2.83, 26.41], [-8.9, 0.16, 26.43], [-6.64, 1.16, 27.38], [-5.85, 3.82, 27.59], [-7.07, 5.05, 28.58], [-4.81, 2.3, 29.92], [-2.92, 0.84, 6.6], [-4.41, 1.3, 7.49], [-3.73, 2.68, 8.72], [-4.26, 5.3, 8.87], [-1.68, 1.24, 9.69], [-1.61, 3.91, 9.73], [-2.85, 2.62, 10.4], [-0.53, 5.28, 10.55], [-3.95, 3.98, 11.22], [-4.0, 1.3, 11.25], [-1.89, 2.54, 12.06], [-1.36, 5.24, 12.24], [-2.33, 1.25, 13.42], [-0.69, 1.57, 14.26], [-3.03, 2.97, 14.36], [-4.67, 3.29, 15.19], [-3.7, 4.67, 16.37], [-4.24, 2.01, 16.55], [-1.62, 3.3, 17.35], [-1.63, 0.62, 17.39], [-2.85, 4.66, 18.02], [-0.5, 1.94, 18.22], [-3.97, 0.62, 18.85], [-3.96, 3.31, 18.89], [-1.9, 4.59, 19.69], [-1.36, 1.94, 19.87], [-2.33, 3.32, 21.05], [-0.69, 3.63, 21.88], [-3.03, 5.04, 21.98], [-4.67, 5.35, 22.82], [-3.67, 1.33, 24.01], [-4.27, 4.05, 24.16], [-1.84, 5.09, 25.02], [-1.47, 2.4, 25.08], [-2.87, 1.24, 25.7], [-0.52, 3.9, 25.81], [-3.81, 2.74, 26.45], [-4.14, 0.01, 26.5], [-2.07, 1.1, 27.45], [-1.34, 3.76, 27.57], [-2.53, 4.92, 28.58], [-1.01, 0.4, 29.65], [-12.28, 0.84, 6.6], [-13.77, 1.3, 7.49], [-13.09, 2.68, 8.72], [-13.62, 5.3, 8.87], [-11.04, 1.24, 9.69], [-10.97, 3.91, 9.73], [-12.21, 2.62, 10.4], [-9.89, 5.28, 10.55], [-13.31, 3.98, 11.22], [-13.37, 1.3, 11.25], [-11.25, 2.54, 12.06], [-10.72, 5.24, 12.24], [-11.69, 1.25, 13.42], [-10.05, 1.57, 14.26], [-12.39, 2.97, 14.36], [-14.03, 3.29, 15.19], [-13.06, 4.67, 16.37], [-13.6, 2.01, 16.55], [-10.98, 3.3, 17.35], [-10.99, 0.62, 17.39], [-12.21, 4.66, 18.02], [-9.87, 1.94, 18.22], [-13.33, 0.62, 18.85], [-13.32, 3.31, 18.89], [-11.26, 4.59, 19.69], [-10.72, 1.94, 19.87], [-11.69, 3.32, 21.05], [-10.05, 3.63, 21.88], [-12.39, 5.04, 21.98], [-14.03, 5.35, 22.82], [-13.01, 1.29, 24.08], [-13.66, 4.02, 24.14], [-11.24, 5.05, 25.11], [-10.8, 2.36, 25.19], [-12.23, 1.21, 25.8], [-9.88, 3.92, 25.9], [-13.18, 2.77, 26.48], [-13.67, 0.08, 26.47], [-11.52, 1.01, 27.58], [-10.49, 3.8, 27.65], [-12.09, 4.72, 28.71], [-9.41, 0.59, 29.99], [-2.46, 0.5, 41.41], [-4.81, 4.98, 41.39], [-3.63, 4.08, 39.31], [-3.63, 1.4, 39.34], [-2.46, 0.51, 37.24], [-4.8, 4.98, 37.22], [-3.64, 4.09, 35.1], [-3.63, 1.4, 35.12], [-2.47, 0.49, 33.0], [-4.8, 4.99, 32.97], [-3.65, 4.1, 30.73], [-3.64, 1.39, 30.96], [-4.81, 2.29, 41.41], [-7.15, 1.4, 41.39], [-5.97, 0.5, 39.31], [-5.97, 3.19, 39.34], [-4.8, 2.3, 37.24], [-7.14, 1.4, 37.22], [-5.96, 0.52, 35.11], [-5.98, 3.2, 35.14], [-4.82, 2.29, 33.03], [-7.15, 1.4, 33.01], [-6.05, 0.45, 30.78], [-6.07, 3.16, 30.92], [-9.49, 0.5, 41.41], [-11.83, 4.98, 41.39], [-10.66, 4.08, 39.31], [-10.65, 1.4, 39.34], [-9.48, 0.51, 37.24], [-11.82, 4.98, 37.22], [-10.66, 4.1, 35.11], [-10.66, 1.41, 35.16], [-9.52, 0.55, 33.07], [-11.84, 5.0, 32.95], [-10.7, 4.11, 30.85], [-10.78, 1.51, 30.77], [-7.15, 4.08, 41.41], [-9.49, 3.19, 41.39], [-8.31, 2.29, 39.31], [-8.31, 4.98, 39.34], [-7.14, 4.09, 37.24], [-9.48, 3.19, 37.22], [-8.31, 2.29, 35.13], [-8.31, 4.98, 35.12], [-7.11, 4.08, 33.02], [-9.46, 3.23, 33.06], [-8.4, 2.3, 30.98], [-8.35, 4.93, 31.1], [-11.83, 2.29, 41.41], [-0.13, 1.4, 41.39], [-13.0, 0.5, 39.31], [-13.0, 3.19, 39.34], [-11.82, 2.3, 37.24], [-0.12, 1.4, 37.22], [-12.99, 0.48, 35.12], [-12.98, 3.15, 35.13], [-11.78, 2.27, 32.99], [-0.12, 1.4, 33.07], [-13.07, 0.59, 30.8], [-12.99, 3.18, 31.05], [-0.12, 4.08, 41.41], [-2.47, 3.19, 41.39], [-1.29, 2.29, 39.31], [-1.29, 4.98, 39.34], [-0.12, 4.09, 37.24], [-2.46, 3.19, 37.22], [-1.3, 2.29, 35.13], [-1.3, 4.99, 35.13], [-0.11, 4.06, 33.07], [-2.47, 3.16, 32.99], [-1.22, 2.17, 30.92], [-1.31, 4.72, 31.12]], "largest_force_eV_per_A": 0.068}, "notes_on_the_results": {"warnings": ["Te₂O₅'s bare levels, and so the dipole, are those of its partly filled plane, and may be far from a real surface's. So may the line-up, where the crystals hardly bond.", "The joined cell has rearranged, moving an atom of O in Te₂O₅ by 2.1 Å, and another search could end elsewhere.", "The crystals have begun to react or mix, and the values include that. These atoms have lost at least half of their shortest bonds to their own crystal, and are bonded to the other: 2 O of Te₂O₅ (from Te to Al)."]}, "run_times": ["structure search with the learned potential PET-MAD and D3 (198 atoms): 751 s on 16 vCPUs (AMD EPYC).", "r²SCAN+rVV10 potentials and edges of a bulk crystal in our DFT code (14 atoms): 13 s on 16 vCPUs (AMD EPYC).", "HSE06 band edges of a bulk crystal in our DFT code (14 atoms): 17 s on 16 vCPUs (AMD EPYC).", "r²SCAN+rVV10 relaxation of a slab in our DFT code, 3 runs (72 to 198 atoms): 88 to 1,511 s each on 16 vCPUs (Intel Xeon).", "r²SCAN+rVV10 single point of a slab in our DFT code, 3 runs (72 to 198 atoms): 46 to 559 s each on 16 vCPUs (Intel Xeon)."]}